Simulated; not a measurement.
{"formula": "AgSc6S4", "space_group": "Cmcm", "property": "Bader charges", "method": {"name": "r²SCAN, with Bader's analysis of the density", "program": "our DFT code", "known_error": "In our tests on over 100 crystals, our DFT code's and VASP's mean charges of an element differed by 0.01 e in the median, and by about 0.3 e at most, in perchlorates, where our DFT code's match a calculation with all the electrons."}, "notes": ["Sites are numbered by element in the order of the structure's list, and are given only where an element's atoms differ by 0.05 e or more.", "A Bader charge is not an oxidation state: in a salt it's usually smaller, and in an alloy it also counts how the atoms share the space.", "Our own script averages the atoms' charges, and gives any maximum of the density on a bond between two like atoms of a non-metal or metalloid to those atoms.", "Electrons between the atoms, as in an electride, count as an atom's unless the density has a maximum there."], "structure": {"cell": {"a": 3.666, "b": 12.104, "c": 18.889}, "sites": [["Ag", "4c", 0, 0.1641, 0.25], ["Sc", "4a", 0, 0, 0], ["Sc", "4c", 0, 0.8428, 0.25], ["Sc", "8f", 0, 0.274, 0.0864], ["Sc", "8f", 0, 0.454, 0.6621], ["S", "8f", 0, 0.0891, 0.6228], ["S", "8f", 0, 0.3608, 0.5401]], "relaxed_in": "r²SCAN", "starting_structure": "a guess, made by putting other elements into another crystal's structure, and relaxing or resizing it with learned potentials"}, "values": {"mean_charges_e": {"Ag": -2.23, "Sc": 1.48, "S": -1.66}, "charges_of_unlike_sites_e": {"Sc1": 1.64, "Sc2": 1.41, "Sc3": 1.59, "Sc4": 1.34, "S1": -1.71, "S2": -1.62}, "mean_basin_volumes_Å3": {"Ag": 36.0, "Sc": 12.5, "S": 24.6}}, "ground_state": {"method": "r²SCAN", "program": "our DFT code", "energy_above_hull_meV_per_atom": 0, "magnetic_order": "none"}, "run_times": {"this_property": ["Our DFT code, r²SCAN single point with Bader charges (22 atoms, 216 k-points): 29 s on 16 vCPUs (AMD EPYC)."]}}